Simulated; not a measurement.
{"property": "segregation of a dopant, solute or vacancy to a planar fault", "host": "ZnSe", "host_structure": "zinc-blende", "fault": "coherent twin boundary on (1 1 1)", "guest": "interstitial He, neutral", "series": ["Interstitials at the coherent twin boundary on (1 1 1) in zinc-blende ZnSe"], "definition": "A segregation energy is that of the cell with the guest at a site, less that with it at the reference, 7.0 Å from the fault's middle. A negative one means that the fault binds the guest. The twin is a rotated one, which keeps the crystal's polarity. The record is for this charge alone, which needn't be the stable one.", "method": "r²SCAN in our DFT code, with plane waves and PAW, in a fixed periodic cell of 240 sites, in which the faults lie 16 Å apart and the guest 13.9 Å from its images. The learned potential PET-MAD, which knows no charge, relaxed 29 starts, in the empty spheres and bonds near the fault and far from it. r²SCAN relaxed every atom from 8 starts, among them the potential's lowest forms, shaken and without symmetry. The plane waves faded out smoothly about a cutoff of 450 eV, with Gaussian smearing of 0.01 eV, and energies are taken to zero width. The k-mesh was 2×2×1, shifted off Γ. Our DFT code's search for lower electronic states ran on each final structure, and included magnetic ones. HSE06 and PBEsol repeated the main sites as single points on r²SCAN's structures, at 300 and 300 eV. The structures were scaled by 0.994 for PBEsol, which brings the pure host to that functional's own volume. As one of a random few per cent, r²SCAN's single points were repeated in VASP 6.6.1, at 520 eV and from our DFT code's moments. There is no spin–orbit coupling, and no vibration or temperature. Neighbours are listed out to 2.99 Å, or to 1.22 times the nearest one's distance if that is more.", "known_errors": "No segregation energy has been checked against a measurement. Wider or longer cells moved ten guests' energies by 0.003 eV (3%) on average, and at most by 0.019. A search with about three times the starts, and harder shakes, changed one of 32 cases drawn at random by over 0.01 eV: an interstitial H, by 0.08. None of those guests had a lone pair.", "segregation_energy_on_the_lowest_site_found_in_the_fault's_own_layers_eV": {"r2SCAN": -0.14, "HSE06": -0.14, "PBEsol": -0.143, "r2SCAN in VASP": -0.136}, "agreement": "The methods agree on the sign. They span 0.007, or 5% of their mean size.", "sites": [{"height_ang": -0.18, "segregation_energy_eV": {"r2SCAN": -0.14, "HSE06": -0.14, "PBEsol": -0.143, "r2SCAN in VASP": -0.136}, "r2SCAN": {"neighbours_ang": "3 Zn at 2.591, 3 Se at 2.747, 3 Se at 2.975", "bader_charge_e": -0.06, "gap_on_a_mesh_that_misses_the_band_edges_eV": 2.55}}, {"height_ang": -3.69, "segregation_energy_eV": {"r2SCAN": 0.0}, "r2SCAN": {"neighbours_ang": "3 Zn at 2.509, 1 Zn at 2.514, 6 Se at 2.845", "bader_charge_e": -0.06, "gap_on_a_mesh_that_misses_the_band_edges_eV": 2.55}}, {"height_ang": 6.14, "segregation_energy_eV": {"r2SCAN": 0.0}, "r2SCAN": {"neighbours_ang": "4 Zn at 2.509, 6 Se at 2.845", "bader_charge_e": -0.06, "gap_on_a_mesh_that_misses_the_band_edges_eV": 2.55}}, {"height_ang": -6.14, "segregation_energy_eV": {"r2SCAN": 0.258}, "r2SCAN": {"neighbours_ang": "4 Se at 2.525, 6 Zn at 2.837", "bader_charge_e": -0.07, "gap_on_a_mesh_that_misses_the_band_edges_eV": 2.55}}, {"height_ang": 6.95, "segregation_energy_eV": {"r2SCAN": 0.258}, "r2SCAN": {"neighbours_ang": "4 Se at 2.525, 6 Zn at 2.837", "bader_charge_e": -0.07, "gap_on_a_mesh_that_misses_the_band_edges_eV": 2.55}}, {"height_ang": -6.96, "role": "the reference", "stands_at_eV": 0.0, "r2SCAN": {"neighbours_ang": "4 Zn at 2.509, 6 Se at 2.846", "bader_charge_e": -0.06, "gap_on_a_mesh_that_misses_the_band_edges_eV": 2.55}}], "relaxation_volume_at_the_reference_from_the_cell's_pressure_r2SCAN_ang3": 4.4, "clean_fault_r2SCAN": {"energy_mJ_per_m2": 9.2, "expansion_along_the_normal_ang": 0.012, "volume_for_each_site_ang3": 22.76}, "perfect_crystal_r2SCAN": {"space_group": "F-43m (216)", "unstrained_cell_to_which_the_indices_refer": {"a_ang": 5.667, "b_ang": 5.667, "c_ang": 5.667, "alpha": 90.0, "beta": 90.0, "gamma": 90.0}, "bulk_modulus_at_fixed_shape_and_sites_GPa": 65, "unstrained_gap_eV": 1.88}, "structures_r2SCAN": {"about": "The atoms are those nearest the guest, in Å from it, with z along the fault's normal.", "cell_ang": [[12.021, -6.94, 0.0], [0.0, 13.88, 0.0], [0.0, 0.0, 32.739]], "at_a_height_of_-0.18_ang": ["He 0.000 0.000 0.000", "Zn 2.046 1.182 -1.063", "Zn 0.000 -2.363 -1.063", "Zn -2.046 1.182 -1.063", "Se 2.037 1.176 1.417", "Se 0.000 -2.353 1.417", "Se -2.037 1.176 1.417", "Se -2.003 -1.156 -1.871", "Se 2.003 -1.156 -1.871", "Se 0.000 2.313 -1.871", "Zn -1.998 -1.154 2.219", "Zn 1.998 -1.154 2.219", "Zn 0.000 2.307 2.219"], "at_the_reference": ["He 0.000 0.000 0.000", "Zn 0.000 0.000 2.509", "Zn -2.048 1.183 -0.837", "Zn 0.000 -2.365 -0.837", "Zn 2.048 1.183 -0.837", "Se -2.012 1.162 1.643", "Se 0.000 -2.323 1.643", "Se -2.011 -1.161 -1.645", "Se 0.000 2.322 -1.645", "Se 2.011 -1.161 -1.645", "Se 2.012 1.162 1.643"]}, "run_times": ["r²SCAN relaxation of the perfect crystal, in our DFT code (2 atoms): 9 s on 8 vCPUs (AMD EPYC).", "r²SCAN relaxation of a fault, with single points of it and of the perfect crystal, in our DFT code (20 atoms): 309 s on 16 vCPUs (Intel Xeon).", "a search of a guest's sites and forms on the learned potential PET-MAD (240 atoms): 185 s on 16 vCPUs (AMD EPYC).", "r²SCAN runs of the wide cell without a guest, in our DFT code, 2 runs (240 atoms): 69 to 770 s each on 16 vCPUs (AMD EPYC, Intel Xeon).", "r²SCAN relaxation and single point of a guest at one site, in our DFT code, 8 runs (241 atoms): 1,165 to 3,368 s each on 16 vCPUs (AMD EPYC, Intel Xeon).", "HSE06 single points on r²SCAN's structures, in our DFT code (241 atoms): 71 s on one H100.", "PBEsol search for the perfect crystal's volume, in our DFT code (2 atoms): 4 s on 8 vCPUs (AMD EPYC).", "PBEsol single points on r²SCAN's structures, in our DFT code, 2 runs (241 atoms): 272 to 339 s each on 16 vCPUs (AMD EPYC)."]}